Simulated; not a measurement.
{"formula": "Y3Co8", "space_group": "Im-3m", "property": "orbital make-up of the electronic states", "method": {"name": "r²SCAN, with Löwdin's projections of the states", "program": "our DFT code", "known_error": "In our tests on 61 crystals, our DFT code and VASP agreed within 0.05 eV on a centre and 1 point on a share nine times in ten, but another choice of orbitals often changes a share by 10 to 60% of itself, and typically moves a centre by 0.1 eV, or by 0.3 for an early metal's d and 0.7 for a metal's p."}, "notes": ["Our DFT code projects the states on free atoms' orbitals, made orthogonal by Löwdin's method, and our own script averages over energy, so counts and shares are approximate.", "A shell's centre is the mean energy of the middle 80% of its filled states, over all its element's atoms, and its marks are the means around their 10% and 90% points. Its count includes its share of the bonds, so a formally empty shell has one too.", "Energies are from the Fermi level, and states are counted down to −12 eV, or −17 for Y 4d. A shell may have gaps between its marks, so its centre is a mean and needn't be a level. Weight in a distant band can pull a mark far out, and the centre too.", "Densities of states are of both spins, and are converged to about 5%, except beside narrow peaks and in dips. Those at the Fermi level are averaged over about 0.1 eV, so beside a steep edge they take in its tail.", "The rest of the states lies in shells that aren't named, such as most elements' outer s, or in no orbital, as between the atoms. Most metals' empty p shells aren't projected on, so their neighbours' counts and shares take in part of that weight.", "The d shell of Y is wide enough to take in part of the neighbours' states, so its weight in the filled states and at the Fermi level can be too high.", "The remaining notes are on the crystal's structure and ground state.", "r²SCAN can give a metal moments that are too large, or that the real one lacks, and can choose the wrong order."], "values": {"filled_shells": {"Y 4d": {"electrons_per_atom": 2.3, "centre_eV": -2.5, "lower_mark_eV": -4.9, "upper_mark_eV": -0.6}, "Co 3d": {"electrons_per_atom": 7.7, "centre_eV": -2.75, "lower_mark_eV": -4.4, "upper_mark_eV": -1.2}}, "states_at_the_fermi_level_per_eV_per_atom": 0.51, "mean_states_per_eV_per_atom_in_ranges_from_the_fermi_level": {"−1.5 to 0 eV": 0.83, "−0.3 to 0 eV": 0.45, "0 to 0.3 eV": 0.77, "0 to 1.5 eV": 1.17}, "shares_at_the_fermi_level_percent": {"Co 3d": 66, "Y 4d": 19, "the rest": 15}, "states_at_the_fermi_level_per_eV_per_atom_of_its_element": {"Y 4d": 0.36, "Co 3d": 0.46}}, "structure": {"cell": {"a": 8.774}, "sites": [["Y", "12e", 0.2841, 0, 0], ["Co", "8c", 0.25, 0.25, 0.25], ["Co", "24h", 0, 0.3342, 0.3342]], "relaxed_in": "r²SCAN", "starting_structure": "a guess, made by putting other elements into another crystal's structure, and relaxing or resizing it with learned potentials"}, "ground_state": {"method": "r²SCAN", "program": "our DFT code", "energy_above_hull_meV_per_atom": 0, "magnetic_order": "ferromagnetic"}, "notes_on_the_results": {"notes": ["Within 1.5 eV of the Fermi level the density of states, per eV and atom and averaged over about 0.1 eV, is highest (1.58) at +0.55 eV. Within 1.5 eV of the Fermi level it is lowest (0.40) at −0.50 eV."]}, "run_times": {"this_property": ["Our DFT code, r²SCAN single point with density of states (22 atoms, 6×6×6 k-mesh, 11×11×11 k-mesh for the density of states, spin-polarised): 1.8 min on 16 vCPUs (Intel Xeon)."]}}